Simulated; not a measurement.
{"formula": "YNb4S8", "space_group": "P6_3/mmc", "property": "orbital make-up of the electronic states", "method": {"name": "r²SCAN, with Löwdin's projections of the states", "program": "our DFT code", "known_error": "In our tests on 61 crystals, our DFT code and VASP agreed within 0.05 eV on a centre and 1 point on a share nine times in ten, but another choice of orbitals often changes a share by 10 to 60% of itself, and typically moves a centre by 0.1 eV, or by 0.3 for an early metal's d and 0.7 for a metal's p."}, "notes": ["Our DFT code projects the states on free atoms' orbitals, made orthogonal by Löwdin's method, and our own script averages over energy, so counts and shares are approximate.", "A shell's centre is the mean energy of the middle 80% of its filled states, over all its element's atoms, and its marks are the means around their 10% and 90% points. Its count includes its share of the bonds, so a formally empty shell has one too.", "Energies are from the Fermi level, and states are counted down to −17 eV. A shell may have gaps between its marks, so its centre is a mean and needn't be a level. Weight in a distant band can pull a mark far out, and the centre too.", "Densities of states are of both spins, and are converged to about 5%, except beside narrow peaks and in dips. Those at the Fermi level are averaged over about 0.1 eV, so beside a steep edge they take in its tail.", "The rest of the states lies in shells that aren't named, such as most elements' outer s, or in no orbital, as between the atoms. Most metals' empty p shells aren't projected on, so their neighbours' counts and shares take in part of that weight.", "The d shell of Y is wide enough to take in part of the neighbours' states, so its weight in the filled states and at the Fermi level can be too high."], "caution": "The crystal's structure or ground state is in some doubt; see the notes after the results.", "values": {"filled_shells": {"Y 4d": {"electrons_per_atom": 1.7, "centre_eV": null, "lower_mark_eV": null, "upper_mark_eV": -1.3}, "Nb 4d": {"electrons_per_atom": 4.1, "centre_eV": null, "lower_mark_eV": null, "upper_mark_eV": -0.4}, "S 3p": {"electrons_per_atom": 4.5, "centre_eV": -3.71, "lower_mark_eV": -5.6, "upper_mark_eV": -2.1}}, "states_at_the_fermi_level_per_eV_per_atom": 0.31, "mean_states_per_eV_per_atom_in_ranges_from_the_fermi_level": {"−1.5 to 0 eV": 0.36, "−0.3 to 0 eV": 0.32, "0 to 0.3 eV": 0.22, "0 to 1.5 eV": 0.069}, "shares_at_the_fermi_level_percent": {"Nb 4d": 77, "S 3p": 16, "Y 4d": 3, "the rest": 5}, "states_at_the_fermi_level_per_eV_per_atom_of_its_element": {"Y 4d": 0.11, "Nb 4d": 0.76, "S 3p": 0.079}}, "structure": {"cell": {"a": 6.727, "c": 13.725}, "sites": [["Y", "2a", 0, 0, 0], ["Nb", "2b", 0, 0, 0.25], ["Nb", "6h", 0.494, 0.988, 0.25], ["S", "4f", "1/3", "2/3", 0.1344], ["S", "12k", 0.1685, 0.337, 0.6369]], "relaxed_in": "r²SCAN", "starting_structure": "a guess, made by putting other elements into another crystal's structure, and relaxing or resizing it with learned potentials"}, "ground_state": {"method": "r²SCAN", "program": "our DFT code", "energy_above_hull_meV_per_atom": 0, "magnetic_order": "ferromagnetic", "kind_of_order_is_decided_in_this_method": false}, "notes_on_the_results": {"notes": ["Part of Y 4d lies far down, among the s bands, which pull its lower mark down to −13.3 eV, and can pull its centre too, which comes out at −4.87 eV, so neither is given as a value.", "Part of Nb 4d lies far down, among the s bands, which pull its lower mark down to −8.9 eV, and can pull its centre too, which comes out at −3.02 eV, so neither is given as a value.", "Within 1.5 eV of the Fermi level the density of states, per eV and atom and averaged over about 0.1 eV, is highest (0.93) at −0.60 eV. It stays above half of that from −0.88 to −0.33 eV. Unaveraged, it is under 0.002, as in a gap or a very light band, from about −1.63 to −0.98 eV.", "The remaining notes are on the crystal's structure and ground state.", "The magnetic order is undecided, since the lowest states are too close to rank with confidence. DFT often gives a metal weak moments that the real one lacks, so this one's may not be real.", "The ground state's Fermi level lies about 0.8 eV below a gap of about 0.5 eV, with 2 holes between them for every 26 atoms."]}, "run_times": {"this_property": ["Our DFT code, r²SCAN single point with density of states, 2 runs (26 atoms, 605-point k-mesh for the density of states, spin-polarised): 74 s (108 k-points) and 2.5 min (324 k-points) on 16 vCPUs (AMD EPYC)."]}}